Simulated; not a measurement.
{"material": "P-43m Cu₃TaS₄(110) on F-43m BeTe(110)", "family": "junctions of semiconductors and insulators", "design": {"substrate": "BeTe", "film": "Cu3TaS4", "fit": 1}, "method": "One abrupt interface between two stoichiometric slabs in vacuum, at 0 K, with the film strained to the substrate. Indices are on the axes of each space group's standard setting. Each crystal was relaxed beforehand in r²SCAN+rVV10 in VASP. The learned potential PET-MAD ranked its faces and endings, and with D3 chose the arrangement, and but for magnetic metals and some other magnets set the film's thinning and inner displacements and each slab's far face, which DFT holds as they are. r²SCAN+rVV10 in our DFT code (PAW, 480 eV, dipole correction) relaxed up to 6 Å on each side of the interface, and the same atoms of each slab alone, for up to three pairs of endings. The values are those of the pair with the highest work of separation less the cost of its two cuts, which is the potential's less what the bare slabs gain in DFT. That pair's bare film is then compared, by its shape, with a table, made once beforehand, of the substrates that this library's calculations relaxed for the same cut of its face. Here the most like of them lies clearly above the lowest in a cell that tiles this one, of those with no more paired anions. So the film is also started from that lowest slab, strained to fit, and relaxed and run in the same way as the search's. It ends 0.15 J/m² lower, so the work of separation, the film's bare levels and the dipole are that film's. The field that carries the film's band edges to the interface in the joined cell is still fitted with the search's own film. Band edges are those of the unstrained bulk crystals in HSE06, plus any spin–orbit shift, lined up by the atoms' potentials in each slab's middle, and followed to the interface along any field there. The spin–orbit shifts of BeTe and Cu₃TaS₄ are from r²SCAN in VASP.", "check_against_measurements": {"summary": "The valence offsets were compared with published measurements on 103 pairs, whatever face was measured, and the conduction offsets on 40, many of them derived from measured gaps. They were 0.91 and 0.93 eV off (root mean square). Half of the valence offsets were within 0.38 eV, but 19 missed by over 1 eV, and the worst by 3.9 eV. Sorted afterwards, those with a face that is said to be made neutral by a partly filled plane, or with a warning of a field, did no better than predicting no change, and those with a gap of over 6 eV were about 1.2 eV off. The work and the dipole are unchecked. About a fifth of the library was added after this comparison: most of its magnets, ordered alloys and semimetals, every crystal of over 24 atoms, and those with Pr, Nd or a noble gas.", "properties": {"valence offset": {"bar": "missed, with a mean error in a change of 0.92 eV, against a bar of 0.35 and 1.76 for predicting no change", "least_change_taken_as_resolved": "0.95 eV"}, "conduction offset": {"bar": "missed, with a mean error in a change of 0.70 eV, against a bar of 0.35 and 1.42 for predicting no change", "least_change_taken_as_resolved": "0.95 eV"}}}, "known_limit": "Our DFT code often warns that a k-mesh, which is shifted off Γ, lacks the crystal's symmetry. For 107 bulk crystals with that warning, the HSE06 gaps were within 0.1 eV of VASP's. Its effect on the slabs is untested.", "warnings": ["Nothing tests how far the two crystals would react in time, or whether this interface could be grown. Other faces, endings or oxygen contents can give very different values."], "caution": "Some of these results are doubtful; see the notes after them.", "substrate": {"formula": "BeTe", "space_group": "F-43m", "lattice_lengths_A": [5.645, 5.645, 5.645], "face": "(110)", "cells_in_the_ending": 1, "outer_planes_before_relaxing": "BeTe, BeTe at 2.0 Å", "on_the_relaxed_bare_face": "each element's outermost atom lies at a depth of 0.0 Å for Te and 0.6 Å for Be", "hse06_gap_eV": 2.38, "r2scan_rvv10_gap_without_spin_orbit_coupling_eV": 2.3, "spin_orbit_coupling_included": true, "bare_ionisation_energy_eV": 5.42, "bare_electron_affinity_eV": 3.03}, "film": {"formula": "Cu3TaS4", "space_group": "P-43m", "lattice_lengths_A": [5.448, 5.448, 5.448], "face": "(110)", "cells_in_the_ending": 1, "outer_planes_before_relaxing": "CuS, CuTaS₂ at 1.9 Å (the cut goes through a plane of Cu₂S₂, and leaves it partly filled, with CuS)", "on_the_relaxed_bare_face": "each element's outermost atom lies at a depth of 0.0 Å for S, 1.7 Å for Ta and 1.8 Å for Cu", "note": "The lattice lengths are the unstrained crystal's, and the bare levels the strained film's.", "hse06_gap_eV": 2.85, "r2scan_rvv10_gap_without_spin_orbit_coupling_eV": 2.06, "spin_orbit_coupling_included": true, "bare_ionisation_energy_eV": 7.71, "bare_electron_affinity_eV": 4.87}, "fit": "1 cell of Cu₃TaS₄(110) on 2 of BeTe(110), with [001] along [001], in 45.1 Å² and 80 atoms; the film is strained by +3.6% and +3.6% in the plane and −2.3% along its normal", "values": {"valence_offset_eV": -0.71, "conduction_offset_eV": -0.25, "work_of_separation_J_per_m2": 0.57, "shortest_distance_across_A": 2.15, "interface_dipole_eV": 1.59, "alignment": "staggered (type II), with the lower conduction edge in Cu₃TaS₄ and the higher valence edge in BeTe"}, "standard_errors": {}, "definitions": {"valence_offset_eV": "The film's valence edge less the substrate's.", "conduction_offset_eV": "The film's conduction edge less the substrate's.", "work_of_separation_J_per_m2": "The energy to part the interface into two relaxed slabs, with the film still strained.", "shortest_distance_across_A": "The shortest distance between an atom of the substrate and one of the film.", "interface_dipole_eV": "How far joining raises the film's levels against the substrate's, from where a common vacuum level puts them."}, "search": ["the learned potential PET-MAD, with D3's dispersion, relaxed 32 placings, and has a work of separation of 0.76 J/m² for this one, against its own bare slabs", "BeTe ends, before relaxing and in one cell of its face, in BeTe, BeTe at 2.0 Å", "Cu₃TaS₄ ends, before relaxing and in one cell of its face, in CuS, CuTaS₂ at 1.9 Å (the cut goes through a plane of Cu₂S₂, and leaves it partly filled, with CuS)"], "other_endings": [], "bonding": "shortest distance across 2.15 Å (S–Be, the film's atom first); contacts within 1.17 times their covalent radii and 0.7 Å of both atoms' shortest: S–Be 2.2 per nm² at 2.15 Å, Cu–Te 2.2 per nm² at 2.48 Å", "structure": {"cell_A": [[0.0, 5.645, 0.0], [-7.983, 0.0, 0.0], [0.0, 0.0, 51.84]], "symbols": "Be Te Be Te Be Te Be Te Be Te Be Te Be Te Be Te Be Te Be Te Be Te Be Te Be Te Be Te Be Te Be Te Be Te Be Te Be Te Be Te Cu S Cu Ta S S S Cu Cu S Cu Ta S S S Cu Cu S Cu Ta S S S Cu Cu S Cu Ta S S S Cu Cu S Cu Ta S S S Cu", "substrate_atoms": 40, "positions_from_the_learned_potential_A": [[-1.99, 2.41, 7.19], [-3.99, 1.3, 6.54], [-3.99, 0.01, 8.63], [-1.99, 4.24, 8.71], [-1.99, 2.81, 10.7], [-3.99, 1.4, 10.67], [-3.99, 0.0, 12.67], [-2.0, 4.23, 12.67], [-2.0, 2.82, 14.67], [-3.99, 1.41, 14.67], [-3.99, 0.0, 16.66], [-2.0, 4.23, 16.66], [-2.0, 2.82, 18.66], [-3.99, 1.41, 18.66], [-3.99, 5.64, 20.63], [-2.0, 4.23, 20.64], [-1.97, 2.86, 22.67], [-3.99, 1.43, 22.62], [-3.92, 5.27, 24.16], [-1.99, 4.11, 24.74], [-5.98, 2.41, 7.19], [-7.98, 1.3, 6.54], [-7.98, 0.01, 8.63], [-5.98, 4.24, 8.71], [-5.99, 2.81, 10.7], [-7.98, 1.4, 10.67], [0.0, 0.0, 12.67], [-5.99, 4.23, 12.67], [-5.99, 2.82, 14.67], [-7.98, 1.41, 14.67], [-7.98, 0.0, 16.66], [-5.99, 4.23, 16.66], [-5.99, 2.82, 18.66], [0.0, 1.41, 18.66], [-0.01, 5.64, 20.66], [-6.0, 4.23, 20.63], [-6.03, 2.8, 22.61], [-0.02, 1.39, 22.66], [-0.09, 5.6, 24.64], [-6.0, 4.21, 24.59], [-6.22, 2.09, 44.87], [-0.02, 0.88, 45.3], [-0.31, 5.17, 43.41], [-0.38, 2.35, 43.51], [-6.43, 3.7, 43.36], [-2.18, 3.75, 43.48], [-0.43, 1.04, 41.61], [-2.39, 2.39, 41.61], [-6.42, 2.27, 41.54], [-4.38, 1.02, 41.57], [-4.38, 5.19, 39.71], [-4.37, 2.37, 39.7], [-2.5, 3.72, 39.71], [-6.25, 3.73, 39.71], [-4.36, 1.02, 37.84], [-6.36, 2.34, 37.82], [-2.37, 2.33, 37.82], [-0.37, 1.02, 37.81], [-0.38, 5.19, 35.94], [-0.38, 2.37, 35.94], [-6.49, 3.72, 35.94], [-2.25, 3.73, 35.94], [-0.37, 1.02, 34.07], [-2.37, 2.34, 34.06], [-6.36, 2.33, 34.06], [-4.36, 1.02, 34.04], [-4.38, 5.19, 32.18], [-4.37, 2.37, 32.18], [-2.5, 3.72, 32.18], [-6.25, 3.73, 32.18], [-4.38, 1.02, 30.31], [-6.42, 2.28, 30.35], [-2.36, 2.36, 30.29], [-0.41, 1.02, 30.25], [-0.33, 5.15, 28.5], [-0.38, 2.35, 28.36], [-6.49, 3.72, 28.52], [-2.19, 3.72, 28.43], [-7.96, 0.96, 26.52], [-6.5, 2.7, 26.51]], "relaxed_positions_A": [[-1.99, 2.41, 7.19], [-3.99, 1.3, 6.54], [-3.99, 0.01, 8.63], [-1.99, 4.24, 8.71], [-1.99, 2.81, 10.7], [-3.99, 1.4, 10.67], [-3.99, 0.0, 12.67], [-2.0, 4.23, 12.67], [-2.0, 2.82, 14.67], [-3.99, 1.41, 14.67], [-3.99, 0.0, 16.66], [-2.0, 4.23, 16.66], [-2.0, 2.82, 18.66], [-3.99, 1.41, 18.66], [-3.99, 5.64, 20.63], [-2.0, 4.23, 20.65], [-1.98, 2.86, 22.67], [-3.99, 1.43, 22.63], [-3.92, 5.29, 24.19], [-2.0, 4.11, 24.76], [-5.98, 2.41, 7.19], [-7.98, 1.3, 6.54], [-7.98, 0.01, 8.63], [-5.98, 4.24, 8.71], [-5.99, 2.81, 10.7], [-7.98, 1.4, 10.67], [0.0, 0.0, 12.67], [-5.99, 4.23, 12.67], [-5.99, 2.82, 14.67], [-7.98, 1.41, 14.67], [-7.98, 0.0, 16.66], [-5.99, 4.23, 16.66], [-5.99, 2.82, 18.66], [0.0, 1.41, 18.66], [-0.01, 5.65, 20.66], [-6.0, 4.23, 20.64], [-6.02, 2.8, 22.62], [-0.02, 1.4, 22.67], [-0.09, 5.59, 24.64], [-6.0, 4.21, 24.6], [-6.21, 2.09, 44.89], [-0.02, 0.87, 45.31], [-0.31, 5.16, 43.43], [-0.37, 2.34, 43.53], [-6.43, 3.7, 43.38], [-2.17, 3.74, 43.5], [-0.43, 1.03, 41.63], [-2.39, 2.39, 41.63], [-6.42, 2.26, 41.56], [-4.38, 1.02, 41.59], [-4.37, 5.19, 39.73], [-4.37, 2.37, 39.72], [-2.49, 3.71, 39.73], [-6.24, 3.72, 39.73], [-4.36, 1.02, 37.86], [-6.36, 2.33, 37.84], [-2.37, 2.33, 37.84], [-0.37, 1.02, 37.83], [-0.38, 5.19, 35.96], [-0.38, 2.37, 35.96], [-6.49, 3.71, 35.96], [-2.25, 3.72, 35.96], [-0.37, 1.02, 34.09], [-2.37, 2.33, 34.08], [-6.36, 2.33, 34.08], [-4.36, 1.02, 34.06], [-4.37, 5.19, 32.2], [-4.37, 2.37, 32.19], [-2.49, 3.71, 32.2], [-6.24, 3.72, 32.2], [-4.37, 1.02, 30.33], [-6.41, 2.3, 30.34], [-2.36, 2.36, 30.3], [-0.4, 1.02, 30.27], [-0.32, 5.17, 28.49], [-0.38, 2.35, 28.38], [-6.49, 3.73, 28.52], [-2.18, 3.73, 28.46], [-7.96, 0.97, 26.53], [-6.49, 2.7, 26.51]], "largest_force_eV_per_A": 0.029}, "notes_on_the_results": {"warnings": ["In the slab of Cu₃TaS₄, the elements' potentials have shifted from the bulk's by amounts that differ by 0.28 eV, and their mean places its edges.", "Cu₃TaS₄'s bare levels, and so the dipole, are those of its partly filled plane, and may be far from a real surface's. So may the line-up, where the crystals hardly bond.", "Alone, the slab of Cu₃TaS₄ has rearranged, moving an atom of Cu by 3.9 Å. Its bare levels are that slab's, and the work is measured against it.", "The joined cell is the search's own, and wasn't started again from the lower bare film, so it may not be the lowest. A lower one would have a higher work, and could have another line-up and dipole.", "The comparison with measurements had each search's own bare slabs and joined cell, so it doesn't test a work that is found this way."]}, "run_times": ["structure search with the learned potential PET-MAD and D3 (80 atoms): 146 s on 16 vCPUs (AMD EPYC).", "r²SCAN+rVV10 potentials and edges of a bulk crystal in our DFT code, 2 runs (2 to 8 atoms): 4 to 9 s each on 16 vCPUs (AMD EPYC).", "HSE06 band edges of a bulk crystal in our DFT code, 2 runs (2 to 8 atoms): 6 to 15 s each on 16 vCPUs (AMD EPYC, Intel Xeon).", "r²SCAN+rVV10 relaxation of a slab in our DFT code, 3 runs (40 to 80 atoms): 40 to 114 s each on 16 vCPUs (AMD EPYC, Intel Xeon).", "r²SCAN+rVV10 single point of a slab in our DFT code, 3 runs (40 to 80 atoms): 31 to 111 s each on 16 vCPUs (Intel Xeon).", "r²SCAN+rVV10 relaxation of the film that starts from the table's slab in our DFT code (40 atoms): 163 s on 16 vCPUs (Intel Xeon).", "r²SCAN+rVV10 single point of the film that starts from the table's slab in our DFT code (40 atoms): 42 s on 16 vCPUs (Intel Xeon).", "HSE06 band edges of BeTe, at listed points and over the zone, in our DFT code (2 atoms): 6 s on 16 vCPUs (Intel Xeon).", "HSE06 band edges of Cu₃TaS₄, at listed points and over the zone, in our DFT code (8 atoms): 20 s on 16 vCPUs (AMD EPYC)."]}